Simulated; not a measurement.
{"formula": "Na3TcO4", "space_group": "P2/c", "property": "orbital make-up of the electronic states", "method": {"name": "r²SCAN, with Löwdin's projections of the states", "program": "our DFT code", "known_error": "In our tests on 61 crystals, our DFT code and VASP agreed within 0.05 eV on a centre and 1 point on a share nine times in ten, but another choice of orbitals often changes a share by 10 to 60% of itself, and typically moves a centre by 0.1 eV, or by 0.3 for an early metal's d and 0.7 for a metal's p."}, "notes": ["Our DFT code projects the states on free atoms' orbitals, made orthogonal by Löwdin's method, and our own script averages over energy, so counts and shares are approximate.", "A shell's centre is the mean energy of the middle 80% of its filled states, over all its element's atoms, and its marks are the means around their 10% and 90% points. Its count includes its share of the bonds, so a formally empty shell has one too.", "What a shell has below the lowest energy that is counted, as in the 2s bands of N, O and F, is left out, so its count can be short.", "Energies are from the valence-band top, and states are counted down to −12 eV. A shell may have gaps between its marks, so its centre is a mean and needn't be a level. Weight in a distant band can pull a mark far out, and the centre too.", "The shares of the highest filled and the lowest empty state are means over any states that are degenerate with them. Those within 0.3 eV can differ, since a flatter band nearby can outweigh that state.", "The rest of the states lies in shells that aren't named, such as most elements' outer s, or in no orbital, as between the atoms. Most metals' empty p shells aren't projected on, so their neighbours' counts and shares take in part of that weight.", "The remaining notes are on the crystal's structure and ground state.", "r²SCAN can choose the wrong magnetic order, or give one to a crystal that really has none."], "caution": "The crystal's structure or ground state is in some doubt; see the notes after the results.", "values": {"filled_shells": {"Tc 4d": {"electrons_per_atom": 4.6, "centre_eV": -4.59, "lower_mark_eV": -6.5, "upper_mark_eV": -0.5}, "O 2p": {"electrons_per_atom": 5.0, "centre_eV": -3.8, "lower_mark_eV": -6.0, "upper_mark_eV": -2.2}}, "shares_within_0.3_eV_of_the_valence_band_top_percent": {"O 2p": 49, "Tc 4d": 48, "the rest": 3}, "shares_within_0.3_eV_of_the_conduction_band_bottom_percent": {"Tc 4d": 56, "O 2p": 39, "the rest": 5}, "shares_of_the_highest_filled_state_percent": {"O 2p": 52, "Tc 4d": 46, "the rest": 1}, "shares_of_the_lowest_empty_state_percent": {"Tc 4d": 57, "O 2p": 36, "the rest": 6}, "other_spins_edge_below_the_valence_band_top_eV": 2.15, "other_spins_edge_above_the_conduction_band_bottom_eV": 0.81, "top_and_bottom_have_opposite_spins": false}, "structure": {"cell": {"a": 5.689, "b": 6.402, "c": 5.425, "beta": 110.07}, "sites": [["Na", "2e", 0, 0.1167, 0.25], ["Na", "2e", 0, 0.6222, 0.25], ["Na", "2f", 0.5, 0.3813, 0.25], ["Tc", "2f", 0.5, 0.8709, 0.25], ["O", "4g", 0.278, 0.3281, 0.5412], ["O", "4g", 0.3039, 0.1038, 1.0037]], "relaxed_in": "r²SCAN", "starting_structure": "a guess, made by putting other elements into another crystal's structure, and relaxing or resizing it with learned potentials"}, "ground_state": {"method": "r²SCAN", "program": "our DFT code", "energy_above_hull_meV_per_atom": 0, "magnetic_order": "ferromagnetic", "kind_of_order_is_decided_in_this_method": false}, "notes_on_the_results": {"notes": ["The remaining notes are on the crystal's structure and ground state.", "Learned potentials relaxed some other structures of this formula and put them higher, and DFT didn't calculate them, so one may still be lower.", "The magnetic order is undecided, since the lowest states are too close to rank with confidence.", "The gap depends on the order: in r²SCAN and on the same k-points, another state, with opposed spins and no net moment, has a gap of 0.43 eV.", "Without a U, the gap in r²SCAN of a compound with moments on an open d shell can be several times too narrow."]}, "run_times": {"this_property": ["Our DFT code, r²SCAN single point with density of states (16 atoms, 294 k-points, 1,089-point k-mesh for the density of states, spin-polarised): 63 s on 16 vCPUs (AMD EPYC)."]}}